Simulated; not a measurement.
{"series": "Single impacts of Ar at 50 eV on Si(100)-(2×1), with one Cl on each dimer atom, along the normal", "what_changes": "the aim", "about": "These values are gathered from the members' own records, and the series may have further members that aren't given here. A pair of members is compared in the methods that have both. The methods disagree on it if two put it in opposite orders, each by more than any stated margin, and it's otherwise too close to tell if one is within that margin. Signs are counted likewise. A percentage is null where the mean size is within the margin. Agreement between methods doesn't show that they're right.", "quantities": [{"quantity": "the share of its energy that the projectile takes away, in %", "methods_and_checks": ["Each value is from one trajectory of a neutral atom into a slab at rest, by Born–Oppenheimer dynamics in VASP in the functional that is named. It hasn't been checked against measurements. The periodic cells are small, which can change what leaves and the damage. Such cells were tested against much larger ones with Ar, on a learned potential. Where either cell lost an atom off its top, both lost as many in about 70%. The counts of broken bonds differed by 28% of their mean. Bonds are judged by distance."], "members": [{"member": "a point 0.1 Å from the highest Si atom", "note": "In r²SCAN: The Ar is reflected, and keeps 1.58 eV (3.2% of its energy). Nothing else leaves within 595 fs. Its own record lists a doubt.", "r²SCAN": 3.2}, {"member": "a point 0.1 Å from the highest atom, which is Cl", "note": "In r²SCAN: The Ar is reflected, and keeps 0.47 eV (0.9% of its energy). Nothing else leaves within 530 fs. Once relaxed, atoms of the slab that have moved by over 1 Å: 4 Si and 2 Cl (the deepest began 4.0 Å beneath the host's top), of which 1 took a like atom's place. The furthest move is 7.16 Å. Bonds between its remaining atoms that are broken: 7 Si–Si and 1 Si–Cl. New ones: 7 Si–Si and 2 Si–Cl (2.16 to 2.66 Å). Its own record lists a doubt.", "r²SCAN": 0.9}, {"member": "a point 0.1 Å from the middle of the widest gap between the top atoms", "note": "In r²SCAN: The Ar hasn't left by the end, when it's 3.2 Å beneath the host's top, with 0.1 eV of kinetic energy. Knocked out through the back: Si. The impact reaches the slab's back, so the slab wasn't relaxed. Its own record lists a doubt.", "r²SCAN": 0.0}, {"member": "point 1 of an evenly scattered sequence", "note": "In r²SCAN: The Ar hasn't left by the end, when it's 3.3 Å beneath the host's top, with 0.0 eV of kinetic energy. Knocked out through the back: Si. The impact reaches the slab's back, so the slab wasn't relaxed. Its own record lists a doubt.", "r²SCAN": 0.0}, {"member": "point 2 of an evenly scattered sequence", "note": "In r²SCAN: The Ar is reflected, and keeps 2.02 eV (4.0% of its energy). Nothing else leaves within 406 fs. Once relaxed, atoms of the slab that have moved by over 1 Å: 2 Cl (the deepest began 1.9 Å above the host's top). The furthest move is 8.54 Å. Bonds between its remaining atoms that are broken: 2 Si–Cl and 1 Si–Si. New ones: 3 Si–Cl (2.13 to 2.28 Å).", "r²SCAN": 4.0}]}, {"quantity": "the projectile's greatest depth beneath the host's highest atom, in Å", "methods_and_checks": ["Each value is from one trajectory of a neutral atom into a slab at rest, by Born–Oppenheimer dynamics in VASP in the functional that is named. It hasn't been checked against measurements."], "members": [{"member": "a point 0.1 Å from the highest Si atom", "note": "Its own record lists a doubt.", "r²SCAN": -0.83}, {"member": "a point 0.1 Å from the highest atom, which is Cl", "note": "Its own record lists a doubt.", "r²SCAN": -2.83}, {"member": "a point 0.1 Å from the middle of the widest gap between the top atoms", "note": "Its own record lists a doubt.", "r²SCAN": 3.83}, {"member": "point 1 of an evenly scattered sequence", "note": "Its own record lists a doubt.", "r²SCAN": 3.83}, {"member": "point 2 of an evenly scattered sequence", "r²SCAN": -1.24}]}, {"quantity": "the greatest kinetic energy of any of the slab's atoms, in eV", "methods_and_checks": ["Each value is from one trajectory of a neutral atom into a slab at rest, by Born–Oppenheimer dynamics in VASP in the functional that is named. It hasn't been checked against measurements."], "members": [{"member": "a point 0.1 Å from the highest Si atom", "note": "Its own record lists a doubt.", "r²SCAN": 28.18}, {"member": "a point 0.1 Å from the highest atom, which is Cl", "note": "Its own record lists a doubt.", "r²SCAN": 29.53}, {"member": "a point 0.1 Å from the middle of the widest gap between the top atoms", "note": "Its own record lists a doubt.", "r²SCAN": 36.63}, {"member": "point 1 of an evenly scattered sequence", "note": "Its own record lists a doubt.", "r²SCAN": 36.35}, {"member": "point 2 of an evenly scattered sequence", "r²SCAN": 33.32}]}, {"quantity": "the potential energy at the step with the greatest force on the projectile, in eV", "methods_and_checks": ["Single points in VASP on structures from one r²SCAN trajectory for each member, counted from the slab at rest and the projectile far away. All the methods share those structures, and what an impact leaves is partly chance, so their agreement doesn't make a jump between members a trend. No such energy has been checked against a measurement."], "members": [{"member": "a point 0.1 Å from the highest Si atom", "note": "Its own record lists a doubt.", "r²SCAN": 19.18, "r²SCAN+rVV10": 19.03, "PBEsol": 18.09, "RPBE": 19.21}, {"member": "a point 0.1 Å from the highest atom, which is Cl", "note": "Its own record lists a doubt.", "r²SCAN": 26.52, "r²SCAN+rVV10": 26.39, "PBEsol": 25.39, "RPBE": 26.5}, {"member": "a point 0.1 Å from the middle of the widest gap between the top atoms", "note": "Its own record lists a doubt.", "r²SCAN": 24.64, "r²SCAN+rVV10": 24.45, "PBEsol": 23.61, "RPBE": 25.22}, {"member": "point 1 of an evenly scattered sequence", "note": "Its own record lists a doubt.", "r²SCAN": 24.5, "r²SCAN+rVV10": 24.32, "PBEsol": 23.48, "RPBE": 25.09}, {"member": "point 2 of an evenly scattered sequence", "r²SCAN": 22.86, "r²SCAN+rVV10": 22.71, "PBEsol": 21.72, "RPBE": 22.85}], "agreement": {"margin": 0.2, "all methods": {"on_each_member's_sign": {"agree": 5, "disagree": 0}, "on_each_pair's_order": {"agree": 9, "disagree": 0, "too_close_to_tell": 1}}, "r²SCAN+rVV10 against r²SCAN": {"on_each_member's_sign": {"agree": 5, "disagree": 0}, "on_each_pair's_order": {"agree": 9, "disagree": 0, "too_close_to_tell": 1}, "mean_difference": -0.16, "mean_absolute_difference_as_percent_of_the_mean_size": 0.7, "mean_absolute_difference_in_changes_between_members_as_percent_of_their_mean_size": 0.9}, "PBEsol against r²SCAN": {"on_each_member's_sign": {"agree": 5, "disagree": 0}, "on_each_pair's_order": {"agree": 9, "disagree": 0, "too_close_to_tell": 1}, "mean_difference": -1.08, "mean_absolute_difference_as_percent_of_the_mean_size": 4.6, "mean_absolute_difference_in_changes_between_members_as_percent_of_their_mean_size": 2.1}, "RPBE against r²SCAN": {"on_each_member's_sign": {"agree": 5, "disagree": 0}, "on_each_pair's_order": {"agree": 9, "disagree": 0, "too_close_to_tell": 1}, "mean_difference": 0.234, "mean_absolute_difference_as_percent_of_the_mean_size": 1.0, "mean_absolute_difference_in_changes_between_members_as_percent_of_their_mean_size": 11.0}}}, {"quantity": "the lasting energy of the relaxed slab and of all that left it, in eV", "methods_and_checks": ["Single points in VASP on structures from one r²SCAN trajectory for each member, counted from the slab at rest and the projectile far away. All the methods share those structures, and what an impact leaves is partly chance, so their agreement doesn't make a jump between members a trend. No such energy has been checked against a measurement. The periodic cells are small, which can change what leaves and the damage. Such cells were tested against much larger ones with Ar, on a learned potential. Where either cell lost an atom off its top, both lost as many in about 70%. The counts of broken bonds differed by 28% of their mean. Bonds are judged by distance."], "members": [{"member": "a point 0.1 Å from the highest Si atom", "note": "It's left out, since a chain of replacements ran round the periodic cell. Its own record lists a doubt."}, {"member": "a point 0.1 Å from the highest atom, which is Cl", "note": "One k-point couples the damage to its periodic images, so each method's value includes +0.82 eV, by which a shifted 2×2 mesh changes r²SCAN's on the same structures. Its own record lists a doubt.", "r²SCAN": 10.71, "r²SCAN+rVV10": 10.5, "PBEsol": 8.72, "RPBE": 9.92}, {"member": "a point 0.1 Å from the middle of the widest gap between the top atoms", "note": "The impact reaches the slab's back, so the slab wasn't relaxed. Its own record lists a doubt."}, {"member": "point 1 of an evenly scattered sequence", "note": "The impact reaches the slab's back, so the slab wasn't relaxed. Its own record lists a doubt."}, {"member": "point 2 of an evenly scattered sequence", "note": "One k-point couples the damage to its periodic images, so each method's value includes +0.28 eV, by which a shifted 2×2 mesh changes r²SCAN's on the same structures.", "r²SCAN": 6.78, "r²SCAN+rVV10": 6.62, "PBEsol": 5.66, "RPBE": 6.75}], "agreement": {"margin": 0.3, "all methods": {"on_each_member's_sign": {"agree": 2, "disagree": 0}, "on_each_pair's_order": {"agree": 1, "disagree": 0}}, "r²SCAN+rVV10 against r²SCAN": {"on_each_member's_sign": {"agree": 2, "disagree": 0}, "on_each_pair's_order": {"agree": 1, "disagree": 0}, "mean_difference": -0.185, "mean_absolute_difference_as_percent_of_the_mean_size": 2.1, "mean_absolute_difference_in_changes_between_members_as_percent_of_their_mean_size": 1.3}, "PBEsol against r²SCAN": {"on_each_member's_sign": {"agree": 2, "disagree": 0}, "on_each_pair's_order": {"agree": 1, "disagree": 0}, "mean_difference": -1.56, "mean_absolute_difference_as_percent_of_the_mean_size": 17.8, "mean_absolute_difference_in_changes_between_members_as_percent_of_their_mean_size": 22.1}, "RPBE against r²SCAN": {"on_each_member's_sign": {"agree": 2, "disagree": 0}, "on_each_pair's_order": {"agree": 1, "disagree": 0}, "mean_difference": -0.41, "mean_absolute_difference_as_percent_of_the_mean_size": 4.7, "mean_absolute_difference_in_changes_between_members_as_percent_of_their_mean_size": 19.3}}}]}